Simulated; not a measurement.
{"material": "amorphous Ge₄₀Si₁₉Te₃₂.₈S₈.₂", "family": "chalcogenide glasses", "design": {"Ge": 40, "As": 0, "Sb": 0, "Si": 19, "Ga": 0, "chalcogens": {"Te": 80, "S": 20}}, "nominal_atomic_percent": {"Ge": 40, "Si": 19, "Te": 32.8, "S": 8.2}, "method": "One small cell of this glass, which a learned potential quenched from the melt. r²SCAN-D3 in the DFT code relaxed the atoms without spin, in a cell whose volume the potential had set, and HSE06 was run on the result. A gap lies between a cell's highest filled and lowest empty levels at Γ. The gap without tail states leaves about four orbitals per hundred atoms out of each band. The formation energy is from the elements' crystals, with no correction. The quench is many orders of magnitude faster than any real melt's, and the glass has no hydrogen or pores, so a deposited film may be denser or lighter. This composition may crystallise or unmix when it is really melted. In tests r²SCAN-D3 lowered the potential's resting cells by 20 to 75 meV/atom, so the potential's structures are approximate.", "check_against_measurements": "None of these values has been checked against measurements.", "atoms_in_the_cell": {"Ge": 32, "S": 6, "Si": 15, "Te": 26}, "shows_crystalline_order": false, "formation_energy_ev_per_atom": 0.052, "r2scan_gap_ev": 0.538, "r2scan_gap_without_tail_states_ev": 1.188, "hse06_gap_ev": 0.83, "hse06_gap_without_tail_states_ev": 1.512, "relaxation": {"converged": true, "steps": 13, "energy_change_ev": -1.843, "largest_force_left_ev_per_angstrom": 0.04}, "structure_from_the_learned_potential": {"cubic_cell_side_angstrom": 13.186, "positions_angstrom": {"Ge": [[5.055, 8.856, 9.188], [12.337, 0.62, 1.383], [3.605, 8.878, 7.212], [4.765, 6.994, 10.821], [12.702, 11.422, 4.697], [4.838, 2.601, 3.073], [10.669, 5.712, 2.88], [8.408, 1.644, 1.284], [10.755, 3.612, 9.822], [10.791, 7.557, 10.255], [11.026, 9.446, 11.831], [2.836, 7.93, 0.916], [6.912, 7.802, 12.099], [2.913, 13.101, 8.438], [4.962, 6.566, 1.451], [1.192, 3.14, 7.332], [4.823, 1.259, 5.184], [6.652, 1.08, 8.6], [8.979, 12.87, 2.792], [8.39, 7.073, 10.286], [5.231, 12.302, 8.334], [5.865, 2.627, 10.471], [9.552, 5.94, 6.873], [2.071, 3.89, 9.644], [12.242, 5.511, 10.586], [5.58, 12.101, 5.826], [0.579, 3.456, 12.397], [8.157, 5.601, 2.592], [3.036, 6.45, 6.842], [6.932, 3.472, 1.973], [2.631, 1.325, 6.424], [7.778, 9.232, 4.621]], "S": [[0.898, 3.395, 3.272], [1.631, 5.907, 0.955], [11.241, 8.084, 0.521], [10.523, 3.734, 4.153], [12.887, 1.528, 11.26], [3.479, 11.242, 11.468]], "Si": [[10.611, 2.179, 0.519], [6.861, 10.21, 12.052], [1.852, 5.275, 2.938], [9.319, 10.912, 1.418], [0.28, 5.078, 6.146], [11.227, 4.385, 6.019], [1.06, 2.248, 1.445], [7.233, 7.383, 1.247], [9.12, 10.949, 12.269], [1.909, 10.108, 10.519], [7.576, 9.503, 2.189], [10.748, 1.739, 11.438], [5.319, 10.908, 10.345], [9.215, 13.094, 11.239], [11.191, 9.635, 1.96]], "Te": [[4.247, 5.279, 3.805], [8.162, 11.983, 5.265], [10.826, 8.163, 7.674], [11.328, 4.586, 0.369], [10.544, 8.78, 4.265], [11.744, 2.386, 7.601], [3.294, 1.625, 10.585], [8.392, 4.655, 9.044], [0.698, 6.938, 4.43], [2.166, 7.711, 11.359], [0.246, 10.731, 2.154], [5.494, 4.438, 13.106], [7.038, 0.756, 12.334], [4.436, 5.09, 8.833], [1.588, 10.469, 7.992], [0.588, 6.483, 8.26], [13.03, 11.125, 11.551], [6.694, 2.547, 6.45], [11.322, 0.473, 3.839], [7.472, 8.635, 8.336], [3.349, 1.217, 1.313], [7.497, 6.251, 5.121], [8.923, 12.918, 8.755], [4.635, 9.793, 4.962], [1.851, 12.883, 4.581], [5.594, 10.615, 1.1]]}}, "structure_relaxed_by_dft": {"cubic_cell_side_angstrom": 13.186, "positions_angstrom": {"Ge": [[5.051, 8.682, 9.151], [12.353, 0.441, 1.334], [3.593, 8.906, 7.185], [4.824, 6.709, 10.669], [12.667, 11.419, 4.88], [4.902, 2.496, 3.024], [10.908, 5.874, 2.924], [8.52, 1.683, 1.282], [10.662, 3.665, 9.973], [10.747, 7.438, 10.284], [10.956, 9.421, 11.772], [2.781, 7.923, 0.989], [6.741, 7.793, 12.13], [2.986, 13.122, 8.398], [4.959, 6.49, 1.262], [1.254, 3.273, 7.467], [4.759, 1.354, 5.3], [6.627, 1.183, 8.569], [8.991, 12.903, 2.763], [8.304, 7.228, 10.321], [5.307, 12.334, 8.342], [5.45, 2.962, 10.062], [9.451, 5.943, 6.916], [2.188, 4.055, 9.712], [12.278, 5.459, 10.765], [5.514, 12.142, 5.821], [0.746, 3.446, 12.529], [8.347, 5.645, 2.674], [2.973, 6.557, 6.545], [7.065, 3.515, 2.032], [2.472, 1.333, 6.412], [7.64, 9.25, 4.751]], "S": [[0.8, 3.334, 3.303], [1.459, 5.928, 0.971], [11.157, 8.114, 0.475], [10.625, 3.853, 4.226], [12.941, 1.588, 11.134], [3.498, 11.32, 11.484]], "Si": [[10.776, 2.179, 0.572], [6.865, 10.221, 11.994], [1.738, 5.179, 2.893], [9.275, 10.88, 1.472], [0.232, 5.233, 6.356], [11.206, 4.47, 6.132], [0.962, 2.144, 1.474], [7.218, 7.352, 1.331], [9.131, 11.033, 12.281], [1.93, 10.09, 10.735], [7.522, 9.489, 2.257], [10.853, 1.702, 11.5], [5.266, 10.763, 10.251], [9.289, 13.148, 11.2], [11.147, 9.59, 2.045]], "Te": [[4.207, 5.063, 3.591], [8.11, 12.022, 5.15], [10.784, 8.114, 7.729], [11.507, 4.611, 0.225], [10.377, 8.583, 4.252], [11.619, 2.486, 7.716], [3.204, 1.528, 10.596], [8.272, 4.8, 9.052], [0.797, 6.917, 4.493], [2.31, 7.635, 11.433], [0.288, 10.379, 2.511], [5.804, 4.358, 13.087], [7.216, 0.96, 12.29], [4.299, 4.418, 7.948], [1.677, 10.615, 8.182], [0.865, 6.742, 8.274], [13.014, 11.106, 11.691], [6.992, 2.338, 6.21], [11.321, 0.438, 3.841], [7.512, 8.79, 8.344], [3.41, 1.287, 1.248], [7.387, 6.108, 5.188], [8.907, 13.046, 8.715], [4.446, 9.895, 4.939], [1.749, 12.914, 4.531], [5.622, 10.693, 1.031]]}}, "run_times": ["a learned potential's quench at 0.5 K/ps in LAMMPS, 4 melts to a run, 4 runs (399 to 400 atoms): 5,555 to 6,778 s each on 4 vCPUs (AMD EPYC).", "a learned potential's quench of 6 small cells in LAMMPS (80 atoms): 251 s on 4 vCPUs (Intel Xeon).", "r²SCAN-D3 relaxation, 6 runs (78 to 80 atoms): 108 to 264 s each on 16 vCPUs (AMD EPYC, Intel Xeon).", "r²SCAN-D3 single point, 6 runs (78 to 80 atoms): 8 to 12 s each on 16 vCPUs (AMD EPYC).", "HSE06 single point, 6 runs (78 to 80 atoms): 30 to 83 s each on 16 vCPUs (AMD EPYC, Intel Xeon)."]}